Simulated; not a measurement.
{"formula": "CsGdCr2O8", "space_group": "P-3m1", "property": "altermagnetism and spin splitting", "method": {"name": "r²SCAN", "program": "dft", "known_error": "Its classing of a given order agreed with a second analysis for all 137 antiferromagnets in our tests, so it is as sure as the calculated order and structure."}, "notes": ["These values belong to the calculated collinear order, which may well not be the real one, and another order would have others.", "The remaining notes are on the crystal's structure and ground state.", "The gap in r²SCAN is typically 20 to 30% too narrow, by our tests.", "r²SCAN can choose the wrong magnetic order, or give one to a crystal that really has none."], "caution": "The crystal's structure or ground state is in some doubt; see the notes after the results.", "structure": {"cell": {"a": 5.794, "c": 8.283}, "sites": [["Cs", "1a", 0, 0, 0], ["Gd", "1b", 0, 0, 0.5], ["Cr", "2d", "1/3", "2/3", 0.264], ["O", "2d", "1/3", "2/3", 0.0713], ["O", "6i", 0.1777, 0.8223, 0.3293]], "relaxed_in": "r²SCAN", "starting_structure": "a guess, made by putting other elements into another crystal's structure, and relaxing or resizing it with learned potentials"}, "values": {"is_altermagnet": false, "largest_spin_moment_within_a_sphere_μB": 6.85}, "ground_state": {"method": "r²SCAN", "program": "dft", "energy_above_hull_meV_per_atom": 0, "magnetic_order": "antiferromagnetic", "kind_of_order_is_decided_in_this_method": false}, "notes_on_the_results": {"notes": ["In the calculated order, spins are opposed in 2/3 of the Gd–Gd pairs at 5.79 Å and in none at 8.28 Å. The real crystal's pattern can be another.", "It isn't an altermagnet, since a translation takes one spin's atoms to the other's, which makes the two spins' bands the same at every k-point. None of the orders that were searched is one.", "The remaining notes are on the crystal's structure and ground state.", "The magnetic order is undecided, since the lowest states are too close to rank with confidence."]}}